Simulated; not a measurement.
{"reaction": "MoCp2 + cyclo[NHSiH2NHSiH2] → MoH(cyclo[NSiH2NHSiH2])Cp2", "site": "cyclo[NHSiH2NHSiH2] stands for a silazane ring of two Si. The surface is silicon nitride.", "fragment": "MoCp2 is a fragment of the precursor MoH2Cp2, and the cost of making it is left out.", "what": "Oxidative addition. It breaks H–N, and makes Mo–H and Mo–N.", "abbreviations": {"Cp": "cyclopentadienyl, C5H5"}, "about": "In area-selective deposition, unwanted growth often starts at a few sites or flaws of the surface that should stay bare. This is one first reaction at such a site, of a precursor, a fragment of one, an inhibitor, a co-reactant or a by-product. The second reactant is a small molecule that stands for one site of a surface, and its other groups only cap the bonds that would go on into the solid. It's free in the gas, so it lacks the solid's stiffness, crowding and neighbouring sites, and a cap that bends round and binds can set a value or a trend. Each molecule is taken as a monomer, though some dimerise, as many of Al's do. The entropies and rates are those of two free molecules, so they don't give a chance of sticking to a surface. The reaction was listed by rule, so the same pair may react faster in another way, and its molecules may never have been made. A complex may be held by a cap, and needn't be the lowest. Formulas show which atoms were joined at the start, and no multiple bonds.", "method": {"program": "PySCF 2.15.1, in Gaussian basis sets with density fitting. Elements beyond Kr have scalar-relativistic core potentials, and lighter ones no relativity.", "search": "The learned potential OrbMol-v2 searched each molecule's shapes, conformers and spins. It sought the path from random guesses with the bonds half made, and by drawing the free molecules together, and followed each saddle down on both sides. Isomers of one complex are taken to interconvert freely.", "structures": "The lowest few forms of each molecule and the lowest path's saddles were relaxed in ωB97X-D3(BJ), in def2-TZVP with def2-SVP on C and H. So were that path's intermediates, and the reactants' complex and the deepest one where the potential binds them by over 34 kJ/mol, in one whole spin. That functional also gave the harmonic vibrations (by finite differences), the dipoles, the Mayer bond orders and the Hirshfeld charges, whose free atoms are spherical, spin-restricted Hartree–Fock ones.", "energies": "Single points on those structures in def2-TZVPD, with no counterpoise correction. ωB97M-V is the main method, and each molecule has the spin that is lowest in it. Open shells are unrestricted, and so is a singlet saddle, pair's complex or molecule with a partly filled d shell, where ωB97X-D3(BJ) finds that lower. Those states were tested for stability only in that functional, from which the others start. The d⁰ molecules of Cr, Ru and Os were tested too, unless a doubt says otherwise, but are taken as open shells only where all four functionals prefer that by 8 kJ/mol or more, since exact exchange favours it. Other singlet molecules are restricted and untested. r²SCAN has no exact exchange, and usually puts barriers too low. Spin–orbit coupling is left out, but for the levels of free O, OH and halogen atoms, which are from separate first-order PBE0 runs in our DFT code.", "thermal_terms": "Ideal gases at 1 bar, of rigid rotors with unscaled harmonic vibrations, each in one conformer. The entropy of modes under about 100 cm⁻¹ is damped by Grimme's formula. All the methods share these terms.", "rates": "Transition-state theory from the free reactants over each saddle, with Eckart's tunnelling. That is in series with their meeting, as hard spheres 5 Å across, and with the products' parting, by detailed balance with such a meeting (or for a single product, with its falling apart at kT/h). They're forward rates, in the limit of high pressure, with any complex in a steady state. An error of 10 kJ/mol changes one eightfold at 300 °C. The shared entropies' error can be tenfold too, and isn't in the spread."}, "known_errors": ["Against measurements on small molecules, ωB97M-V missed three of our five marks. Its reaction enthalpies are off by 7 kJ/mol on average (8%) in 27 cases with no transition metal, which passed, and by 20 (24%) in 14 with one, which missed. Its 16 rates of abstraction are off threefold on average, which passed. Its 12 other rates are off twentyfold, and their changes between like cases by 106%, which missed. The worst are its only two of transition metals: Ti(NMe2)4 with NH3 is ten million times too slow, for no known reason, and Fe(CO)4 with H2, which changes spin, 20,000 times too fast. Its 20 activation energies are off by 7 kJ/mol (42%), which missed. In that order CCSD(T), which lacks that Ti case, is off by 6%, 16%, elevenfold, eightfold and 21%. Four more cases have no calculated rate. Nearly all the rates are of silanes and germanes, and none is of Mo, W, Ru, Rh or Ir, nor of an exchange between centres, a silylation, an addition to an oxo or a transfer of O.", "In 47 random cases with a rate, most of them small, a separate search from other random starts gave one over ten times higher in 1 (2%), by 300,000 times, and over ten times lower in 2.", "DFT refines only the potential's lowest saddle for a stage, unless that fails. ", "No site's model was checked against a measurement on a surface. So a small difference between two sites may be chance."], "molecules": {"MoCp2": {"spin": "triplet", "other_spins_over_it_kJ_mol": {"singlet, as one determinant that mixes spins (⟨S²⟩ is 0.99 in ωB97M-V), so the pure spin's gap can be twice this": {"ωB97M-V": 22.6, "PW6B95-D3(BJ)": 20.4, "PBE0-D3(BJ)": 22.7, "r²SCAN-D4": 25.3}}, "charges_e": ["Mo +0.36"], "dipole_D": 0.05, "symmetry_number": 10}, "cyclo[NHSiH2NHSiH2]": {"spin": "singlet", "reacting_bonds": ["H–N 1.00 Å, order 0.96"], "dipole_D": 0.0, "symmetry_number": 4}, "MoH(cyclo[NSiH2NHSiH2])Cp2": {"spin": "singlet", "reacting_bonds": ["Mo–H 1.66 Å, order 0.82", "Mo–N 2.08 Å, order 0.72"], "charges_e": ["Mo +0.50"], "dipole_D": 3.28, "symmetry_number": 1}}, "the_parted_bond_in_the_product": "H–N 2.39 Å, order 0.00", "reaction_enthalpy_at_298_K_kJ_mol": {"ωB97M-V": -79.0, "PW6B95-D3(BJ)": -91.7, "PBE0-D3(BJ)": -88.0, "r²SCAN-D4": -100.7, "range": "21.7 kJ/mol, 24% of their mean size", "signs": "agree"}, "of_which_zero_point_kJ_mol": 6.0, "reaction_entropy_at_298_K_J_mol_K": -186.5, "ωB97M-V_reaction_free_energy_at_1_bar_kJ_mol": {"100 °C": -9.0, "200 °C": 10.4, "300 °C": 29.7, "400 °C": 48.9}, "paths": [{"whole_spin": "singlet", "tries": 208, "path": "The lowest found. A lower one may exist.", "stages": [{"saddle_between": "the reactants' complex and the product, by descents on the potential, whose saddle is like this one", "imaginary_mode_cm-1": "1189i", "enthalpy_over_the_free_reactants_at_298_K_kJ_mol": {"ωB97M-V": 42.7, "PW6B95-D3(BJ)": 21.6, "PBE0-D3(BJ)": 27.6, "r²SCAN-D4": 21.4, "range": "21.3 kJ/mol, 75% of their mean size", "signs": "agree"}, "of_which_zero_point_kJ_mol": 1.1, "entropy_at_298_K_J_mol_K": -192.0, "parting": ["H–N 1.30 Å, order 0.36"], "forming": ["Mo–H 1.73 Å, order 0.52", "Mo–N 2.20 Å, order 0.39"], "other_bonds_between_the_two": ["Mo–Si 3.10 Å, order 0.15"], "charge_on_the_first_reactants_atoms_e": 0.24, "structure_Å": "Mo 0.00 0.00 0.00; C -0.72 -1.97 -0.96; H -1.03 -2.87 -0.43; C 0.56 -1.69 -1.49; H 1.44 -2.31 -1.33; C 0.55 -0.45 -2.19; H 1.38 0.00 -2.72; C -0.78 0.06 -2.11; H -1.14 0.98 -2.58; C -1.56 -0.87 -1.35; H -2.62 -0.79 -1.15; C -1.11 1.91 0.37; H -1.49 2.54 -0.43; C 0.15 2.06 1.02; H 0.91 2.81 0.80; C 0.21 1.07 2.04; H 1.08 0.89 2.67; C -0.98 0.30 2.06; H -1.25 -0.47 2.78; C -1.81 0.84 1.02; H -2.81 0.50 0.78; N 2.03 -0.56 0.65; H 1.67 0.45 -0.09; Si 1.76 -1.89 1.72; H 0.98 -3.06 1.22; H 1.24 -1.54 3.07; N 3.48 -2.20 1.65; H 4.07 -2.95 1.97; Si 3.70 -0.95 0.48; H 4.11 -1.41 -0.88; H 4.63 0.15 0.85"}]}, {"whole_spin": "triplet", "tries": 208, "path": "The lowest found. A lower one may exist.", "stages": [{"saddle_between": "the reactants' complex and the product, by descents on the potential, whose saddle is like this one", "imaginary_mode_cm-1": "1254i", "enthalpy_over_the_free_reactants_at_298_K_kJ_mol": {"ωB97M-V": 136.1, "PW6B95-D3(BJ)": 125.6, "PBE0-D3(BJ)": 123.9, "r²SCAN-D4": 108.2, "range": "27.9 kJ/mol, 23% of their mean size", "signs": "agree"}, "of_which_zero_point_kJ_mol": -5.1, "entropy_at_298_K_J_mol_K": -159.7, "parting": ["H–N 1.37 Å, order 0.30"], "forming": ["Mo–H 1.72 Å, order 0.59", "Mo–N 2.14 Å, order 0.40"], "charge_on_the_first_reactants_atoms_e": 0.18, "spin_on_them": 1.86, "structure_Å": "Mo 0.00 0.00 0.00; C -2.36 1.01 0.79; H -3.30 0.88 0.26; C -1.74 0.05 1.66; H -2.19 -0.88 2.01; C -0.54 0.63 2.15; H 0.08 0.20 2.94; C -0.32 1.85 1.46; H 0.48 2.57 1.66; C -1.49 2.09 0.65; H -1.64 2.96 0.01; C 0.72 -1.06 -1.90; H 1.57 -1.75 -1.86; C 0.78 0.34 -2.16; H 1.67 0.92 -2.39; C -0.57 0.81 -2.19; H -0.87 1.85 -2.36; C -1.44 -0.27 -1.94; H -2.52 -0.22 -1.88; C -0.64 -1.44 -1.72; H -1.01 -2.44 -1.53; N 1.83 -0.63 0.92; H 1.61 0.55 0.27; Si 2.57 -0.53 2.49; H 2.83 0.87 2.94; H 1.86 -1.22 3.59; N 3.93 -1.39 1.86; H 4.68 -1.89 2.30; Si 3.17 -1.55 0.31; H 3.88 -0.91 -0.84; H 2.87 -2.95 -0.10"}], "lowest_complexes_found": [{"what": "the reactants' complex", "enthalpy_over_the_free_reactants_at_298_K_kJ_mol": {"ωB97M-V": -20.4, "PW6B95-D3(BJ)": -24.3, "PBE0-D3(BJ)": -22.7, "r²SCAN-D4": -20.6, "range": "3.9 kJ/mol, 18% of their mean size", "signs": "agree"}, "entropy_at_298_K_J_mol_K": -137.4, "parting": ["H–N 1.00 Å, order 0.94"], "forming": ["Mo–H 3.19 Å, order 0.02", "Mo–N 3.79 Å, order 0.00"], "charge_on_the_first_reactants_atoms_e": 0.04, "spin_on_them": 1.96}]}], "rates": {"whole_spin": "singlet", "°C": [100, 200, 300, 400], "log10_rate_constant_cm3_per_molecule_and_s": {"ωB97M-V": [-22.0, -20.7, -19.8, -19.1], "PW6B95-D3(BJ)": [-19.1, -18.4, -17.9, -17.5], "PBE0-D3(BJ)": [-19.9, -19.0, -18.4, -17.9], "r²SCAN-D4": [-19.0, -18.4, -17.9, -17.5], "range": [3.0, 2.3, 1.9, 1.6]}, "ωB97M-V_log10_chance_per_collision": [-12.4, -11.2, -10.3, -9.7], "ωB97M-V_limited_at_300_°C_by": "a saddle", "ωB97M-V_tunnelling_factor_at_the_highest_saddle": [2.7, 1.8, 1.5, 1.3]}, "doubts": ["Some of these results are doubtful; see the notes after them."], "notes_on_the_results": {"doubts": ["cyclo[NHSiH2NHSiH2] has an imaginary mode, of 164i cm⁻¹, which is counted as real. A lower structure may lie near.", "The rate is the singlet path's, which the reactants in their lowest spins can reach only by a change of spin. That crossing wasn't calculated, and can make it far slower.", "The triplet path, which the reactants enter with no crossing, gives a log10 rate constant of -26.7 at 300 °C in ωB97M-V, which is what would remain if they never crossed on the way in."]}, "run_times": ["search over shapes, conformers and spins, with the learned potential OrbMol-v2, 2 runs (10 to 21 atoms): 28 to 271 s each on 4 vCPUs (AMD EPYC).", "ωB97X-D3(BJ) relaxations and vibrations, and single points in four functionals, in PySCF, 2 runs (10 to 21 atoms): 187 to 5,452 s each on 8 vCPUs (AMD EPYC).", "search over shapes, conformers and spins, with the learned potential OrbMol-v2 (31 atoms): 292 s on 16 vCPUs (AMD EPYC).", "ωB97X-D3(BJ) relaxations and vibrations, and single points in four functionals, in PySCF (31 atoms): 6,516 s on 16 vCPUs (AMD EPYC).", "search for a reaction's path, with the learned potential OrbMol-v2, 4 runs (31 atoms): 1,234 to 2,046 s each on 16 vCPUs (AMD EPYC).", "ωB97X-D3(BJ) saddle search and vibrations, and single points in four functionals, in PySCF, 2 runs (31 atoms): 5,794 to 7,206 s each on 16 vCPUs (AMD EPYC).", "ωB97X-D3(BJ) relaxation of a complex, its vibrations, and single points in four functionals, in PySCF (31 atoms): 15,702 s on 16 vCPUs (AMD EPYC)."]}